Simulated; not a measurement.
{"series": "Wet etching by HF₂⁻ with NH₄⁺, with 3 further water molecules: Si(SiH₃)–H, with H or OH on the centre", "what_changes": "the number of OH groups on the centre", "about": "These values are gathered from the members' own records, and the series may have further members that aren't given here. A pair of members is compared in the methods that have both. The methods disagree on it if two put it in opposite orders, each by more than any stated margin, and it's otherwise too close to tell if one is within that margin. Signs are counted likewise. A percentage is null where the mean size is within the margin. Agreement between methods doesn't show that they're right.", "quantities": [{"quantity": "the free-energy barrier at 25 °C, in kJ/mol, as the largest rise from the separate reactants, their complex or an intermediate", "methods_and_checks": ["Each cluster is a free molecule, whose name gives the bond that breaks after a dash, or as atoms 1 and 2 of its SMILES, and one step's rate isn't a film's etch rate. The functionals' values are def2-TZVPD single points by PySCF 2.15.1, in SMD water unless another continuum is named, on B3LYP-D4's structures, which a learned potential proposed, and with B3LYP-D4's vibrations. Any CCSD(T) is Psi4 1.11's DLPNO, with MP2's correction to the basis limit and ωB97M-V's solvation. The separate reactants are the cluster alone, and the etchant with its waters, each at 1 mol/L but for water, which is pure. Every method's barrier is along the path whose top is the lowest found by ωB97M-V, though it may start from a minimum beside that path, and every method's highest free energy is on that same path, which needn't be the lowest by the other methods. These calculations missed their check against measurements. ωB97M-V's barriers are 13 kJ/mol (17%) off on average for molecules in water, and order 49 of 53 clearly different pairs rightly, but its differences are about as far off as the measured ones are large. Against films' etch rates it's 27 kJ/mol (30%) off for Si, Ge and their compounds, and 44 (54%) too low for metals' oxides. It orders only 24 of 35 clear pairs of films rightly, and wrongly makes nitride faster than silica in dilute HF, and Ge slower than Si in H₂O₂.", "The etchant's parts start together, and the cost of bringing them together from a dilute bath is left out."], "members": [{"member": "SiH₂(SiH₃)–H", "note": "Associative. Its zero leaves out the coming together of HF₂⁻ and NH₄⁺ from a dilute bath, whose free energy is +11 kJ/mol by ωB97M-V at 1 mol/L, from three waters round each.", "ωB97M-V": 76.0, "PBE0-D3(BJ)": 72.0, "r²SCAN-D4": 69.7, "LC-ωPBE-D3(BJ)": 79.1, "CCSD(T)": 85.1, "ωB97M-V in C-PCM": 78.6}, {"member": "Si(SiH₃)(OH)₂–H", "note": "Associative. Its zero leaves out the coming together of HF₂⁻ and NH₄⁺ from a dilute bath, whose free energy is +11 kJ/mol by ωB97M-V at 1 mol/L, from three waters round each.", "ωB97M-V": 65.5, "PBE0-D3(BJ)": 55.4, "r²SCAN-D4": 45.8, "LC-ωPBE-D3(BJ)": 70.0, "CCSD(T)": 73.9, "ωB97M-V in C-PCM": 66.9}], "agreement": {"margin": 4.0, "all methods": {"on_each_member's_sign": {"agree": 2, "disagree": 0}, "on_each_pair's_order": {"agree": 1, "disagree": 0}}, "PBE0-D3(BJ) against ωB97M-V": {"on_each_member's_sign": {"agree": 2, "disagree": 0}, "on_each_pair's_order": {"agree": 1, "disagree": 0}, "mean_difference": -7.05, "mean_absolute_difference_as_percent_of_the_mean_size": 10.0, "mean_absolute_difference_in_changes_between_members_as_percent_of_their_mean_size": 58.1}, "r²SCAN-D4 against ωB97M-V": {"on_each_member's_sign": {"agree": 2, "disagree": 0}, "on_each_pair's_order": {"agree": 1, "disagree": 0}, "mean_difference": -13.0, "mean_absolute_difference_as_percent_of_the_mean_size": 18.4, "mean_absolute_difference_in_changes_between_members_as_percent_of_their_mean_size": 127.6}, "LC-ωPBE-D3(BJ) against ωB97M-V": {"on_each_member's_sign": {"agree": 2, "disagree": 0}, "on_each_pair's_order": {"agree": 1, "disagree": 0}, "mean_difference": 3.8, "mean_absolute_difference_as_percent_of_the_mean_size": 5.4, "mean_absolute_difference_in_changes_between_members_as_percent_of_their_mean_size": 13.3}, "CCSD(T) against ωB97M-V": {"on_each_member's_sign": {"agree": 2, "disagree": 0}, "on_each_pair's_order": {"agree": 1, "disagree": 0}, "mean_difference": 8.75, "mean_absolute_difference_as_percent_of_the_mean_size": 12.4, "mean_absolute_difference_in_changes_between_members_as_percent_of_their_mean_size": 6.7}, "ωB97M-V in C-PCM against ωB97M-V": {"on_each_member's_sign": {"agree": 2, "disagree": 0}, "on_each_pair's_order": {"agree": 1, "disagree": 0}, "mean_difference": 2.0, "mean_absolute_difference_as_percent_of_the_mean_size": 2.8, "mean_absolute_difference_in_changes_between_members_as_percent_of_their_mean_size": 11.4}}}, {"quantity": "the path's highest free energy above the separate reactants at 25 °C, in kJ/mol", "methods_and_checks": ["Each cluster is a free molecule, whose name gives the bond that breaks after a dash, or as atoms 1 and 2 of its SMILES, and one step's rate isn't a film's etch rate. The functionals' values are def2-TZVPD single points by PySCF 2.15.1, in SMD water unless another continuum is named, on B3LYP-D4's structures, which a learned potential proposed, and with B3LYP-D4's vibrations. Any CCSD(T) is Psi4 1.11's DLPNO, with MP2's correction to the basis limit and ωB97M-V's solvation. The separate reactants are the cluster alone, and the etchant with its waters, each at 1 mol/L but for water, which is pure. Every method's barrier is along the path whose top is the lowest found by ωB97M-V, though it may start from a minimum beside that path, and every method's highest free energy is on that same path, which needn't be the lowest by the other methods. These calculations missed their check against measurements. ωB97M-V's barriers are 13 kJ/mol (17%) off on average for molecules in water, and order 49 of 53 clearly different pairs rightly, but its differences are about as far off as the measured ones are large. Against films' etch rates it's 27 kJ/mol (30%) off for Si, Ge and their compounds, and 44 (54%) too low for metals' oxides. It orders only 24 of 35 clear pairs of films rightly, and wrongly makes nitride faster than silica in dilute HF, and Ge slower than Si in H₂O₂.", "The etchant's parts start together, and the cost of bringing them together from a dilute bath is left out."], "members": [{"member": "SiH₂(SiH₃)–H", "ωB97M-V": 76.0, "PBE0-D3(BJ)": 72.0, "r²SCAN-D4": 69.7, "LC-ωPBE-D3(BJ)": 79.1, "CCSD(T)": 85.1, "ωB97M-V in C-PCM": 78.6}, {"member": "Si(SiH₃)(OH)₂–H", "ωB97M-V": 65.5, "PBE0-D3(BJ)": 55.4, "r²SCAN-D4": 45.8, "LC-ωPBE-D3(BJ)": 70.0, "CCSD(T)": 73.9, "ωB97M-V in C-PCM": 66.9}], "agreement": {"margin": 4.0, "all methods": {"on_each_member's_sign": {"agree": 2, "disagree": 0}, "on_each_pair's_order": {"agree": 1, "disagree": 0}}, "PBE0-D3(BJ) against ωB97M-V": {"on_each_member's_sign": {"agree": 2, "disagree": 0}, "on_each_pair's_order": {"agree": 1, "disagree": 0}, "mean_difference": -7.05, "mean_absolute_difference_as_percent_of_the_mean_size": 10.0, "mean_absolute_difference_in_changes_between_members_as_percent_of_their_mean_size": 58.1}, "r²SCAN-D4 against ωB97M-V": {"on_each_member's_sign": {"agree": 2, "disagree": 0}, "on_each_pair's_order": {"agree": 1, "disagree": 0}, "mean_difference": -13.0, "mean_absolute_difference_as_percent_of_the_mean_size": 18.4, "mean_absolute_difference_in_changes_between_members_as_percent_of_their_mean_size": 127.6}, "LC-ωPBE-D3(BJ) against ωB97M-V": {"on_each_member's_sign": {"agree": 2, "disagree": 0}, "on_each_pair's_order": {"agree": 1, "disagree": 0}, "mean_difference": 3.8, "mean_absolute_difference_as_percent_of_the_mean_size": 5.4, "mean_absolute_difference_in_changes_between_members_as_percent_of_their_mean_size": 13.3}, "CCSD(T) against ωB97M-V": {"on_each_member's_sign": {"agree": 2, "disagree": 0}, "on_each_pair's_order": {"agree": 1, "disagree": 0}, "mean_difference": 8.75, "mean_absolute_difference_as_percent_of_the_mean_size": 12.4, "mean_absolute_difference_in_changes_between_members_as_percent_of_their_mean_size": 6.7}, "ωB97M-V in C-PCM against ωB97M-V": {"on_each_member's_sign": {"agree": 2, "disagree": 0}, "on_each_pair's_order": {"agree": 1, "disagree": 0}, "mean_difference": 2.0, "mean_absolute_difference_as_percent_of_the_mean_size": 2.8, "mean_absolute_difference_in_changes_between_members_as_percent_of_their_mean_size": 11.4}}}]}